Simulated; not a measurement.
{"subject": "a clean grain boundary", "material": "RhAl (CsCl type)", "boundary": "Σ3 (11-1)/(-1-15)[1-10] asymmetric tilt boundary", "method": "Plane-wave PAW DFT in our DFT code, at 0 K, without vibrations or spin–orbit coupling. The cell is a periodic bicrystal of 192 atoms, with two equivalent boundaries about 14 Å apart. r²SCAN relaxed its atoms (to 0.01 eV/Å, from a shaken start in place of the program's test for saddles) and its third vector, with the other two held at r²SCAN's bulk lattice. The boundary's energy is the bicrystal's excess over the perfect crystal, on the same k-points in the plane. The work of separation is the energy to part one boundary into two faces in the same repeat, so it has no plastic work and no larger reconstruction. The faces are as the cut leaves them, and may keep part of the boundary. r²SCAN relaxed the faces on a coarser mesh, and their energy is on the bicrystal's. The values in PBEsol and RPBE are single points on r²SCAN's structures, scaled evenly to each method's own bulk volume. The bicrystal's mesh has 36 k-points, a Gaussian smearing of 0.15 eV is extrapolated to none, and the smooth cutoff's middle is 450 eV in r²SCAN, 450 eV in PBEsol and 450 eV in RPBE. The search for lower electronic states was on for these energies.", "search": "Potentials only proposed the structures. 3,536 trials, many with annealing, varied the grains' slide and the boundary's number of atoms, in repeats of up to 2 coincidence cells, at the crystal's own composition. Most ran on the learned potential NEP89, and the learned potential PET-MAD ranked the best. The first two searches, which were independent, did not end on the same energy. r²SCAN relaxed 6 candidates, and this is the lowest that ended soundly, or the simplest within 0.003 J/m² plus 0.7% of it. The cut is the weakest that the potential found among 140 flat and wavy ones, with the two weakest compared in r²SCAN.", "lab_check": "Our energies of conducting compounds' boundaries have no lab check, as we found no usable measurement.", "our_tests": "These are of samples from all our crystals. Of 62 boundaries searched again, about three times as long and from other seeds, 4 fell by 3 to 5% in energy and no other by over 1%. In 30, grains 1.7 times as thick changed the energy by 1.3% on average (at most 6.5%), and the excess volume by 0.03 Å (10% of its mean). Relaxing 13 again, with no symmetry and the program's own tolerances and test for saddles, left 12 within 0.5%, while one grain of the other transformed. On six, VASP's r²SCAN was within 3% of our DFT code's in the work of separation, and in the energy within 4%, or 0.003 J/m² for a twin of 0.02.", "doubts": ["Its work of separation is an upper bound, as a larger repeat or a further search may find a weaker cut."], "geometry": {"disorientation_deg": 60.0, "lower_grain's_directions": {"x": "[1-10]", "y": "[-1-1-2]"}, "r²SCAN_lattice_constants_A": [2.979, 2.979, 2.979], "in_series": ["the misorientation of the (111) twin, on other planes through [1-10], at 70.5° (the plane's inclination to (111))"]}, "boundary_energy_J_m2": {"r²SCAN": 1.061, "PBEsol": 1.028, "RPBE": 0.899}, "work_of_separation_J_m2": {"r²SCAN": 3.95, "PBEsol": 4.16, "RPBE": 3.24}, "agreement": "The methods agree on the sign of the boundary's energy, and span 15% of r²SCAN's value. The methods agree on the sign of the work of separation, and span 23% of r²SCAN's value.", "r²SCAN_form": {"about": "A bond joins unlike atoms within 3.22 Å, so any between like atoms go uncounted. An atom is disturbed if its nearest shells, of twelve or more atoms, lie, as a root mean square, over a tenth of the shortest bond from their places in either grain. A hole's radius is the distance from its middle to the nearest nucleus. Counts are for one boundary.", "excess_volume_A3_per_A2": 0.32, "repeat_in_coincidence_cells": 2, "repeat's_area_A2": 92.2, "the_boundary's_plane_is": "no mirror or glide plane", "disturbed_atoms_per_nm2": 38.0, "net_bonds_missing_per_nm2": 16.3, "bonds_cut_in_separation_per_nm2": 28.2, "shortest_distances_A": {"bicrystal": {"Al–Al": 2.67, "Al–Rh": 2.45, "Rh–Rh": 2.71}, "bulk": {"Al–Al": 2.98, "Al–Rh": 2.58, "Rh–Rh": 2.98}}, "roomiest_hole's_radius_A": {"bicrystal": 2.07, "bulk": 1.67}}, "r²SCAN_sites": {"about": "The 12 most disturbed of the boundary's unlike sites, and then the bulk's.", "columns": ["element", "height_over_the_boundary_A", "in_each_repeat", "bonds", "shortest_bond_A", "mean_bond_A", "voronoi_volume_A3", "bader_charge_e"], "rows": [["Al", -0.7, 1, 8, 2.5, 2.62, 14.0, 2.02], ["Al", -0.69, 1, 8, 2.56, 2.62, 14.1, 2.0], ["Rh", 0.15, 1, 8, 2.56, 2.61, 13.9, -2.34], ["Rh", 0.15, 1, 8, 2.54, 2.61, 13.8, -2.34], ["Al", 0.97, 1, 7, 2.49, 2.61, 14.3, 2.01], ["Al", 0.99, 1, 7, 2.51, 2.59, 14.1, 2.01], ["Rh", -1.54, 1, 8, 2.49, 2.59, 13.8, -2.83], ["Al", -0.55, 1, 7, 2.49, 2.69, 15.6, 1.9], ["Al", -0.11, 1, 7, 2.48, 2.66, 15.3, 1.94], ["Rh", 0.03, 1, 6, 2.45, 2.65, 15.1, -1.43], ["Rh", -1.66, 1, 7, 2.48, 2.52, 13.3, -2.67], ["Al", 0.39, 1, 5, 2.58, 2.63, 15.5, 1.75], ["Rh", "bulk", null, 8, 2.58, 2.58, 13.2, -2.15], ["Al", "bulk", null, 8, 2.58, 2.58, 13.2, 2.15]]}, "r²SCAN_other_forms": [{"repeat_in_coincidence_cells": 2, "boundary_energy_J_m2": 1.09, "excess_volume_A3_per_A2": 0.32}, {"repeat_in_coincidence_cells": 2, "boundary_energy_J_m2": 1.114, "excess_volume_A3_per_A2": 0.31}], "r²SCAN_structure": {"about": "The relaxed bicrystal, in Cartesian Å. One boundary lies at z = 14.07, and the other at about 1.", "cell": [[8.425, 0.0, 0.0], [-2.106, 10.944, 0.0], [-4.118, 1.292, 28.145]], "atoms": ["Al 5.12 7.19 0.22", "Rh 3.14 2.88 0.46", "Rh 7.34 2.91 0.47", "Rh 1.08 6.76 0.58", "Al 3.04 9.01 0.73", "Al -0.93 8.19 1.16", "Al 7.34 0.48 1.30", "Al 3.13 0.48 1.31", "Al 5.26 4.27 1.38", "Al 1.05 4.30 1.40", "Rh 5.24 9.01 2.15", "Rh 3.20 5.45 2.19", "Rh -1.07 5.47 2.20", "Rh 1.08 9.12 2.27", "Rh 1.04 1.86 2.29", "Rh 5.26 1.85 2.30", "Al -1.07 10.33 2.95", "Al 5.26 6.68 3.02", "Al 1.08 6.69 3.03", "Al 3.15 3.05 3.04", "Al 7.37 3.05 3.04", "Al 3.17 10.35 3.06", "Rh -1.06 7.89 3.89", "Rh 7.37 0.59 3.92", "Rh 3.17 7.88 3.93", "Rh 3.15 0.61 3.93", "Rh 5.27 4.28 3.95", "Rh 1.05 4.27 3.98", "Al 5.27 9.11 4.72", "Al 1.05 9.11 4.76", "Al 3.16 5.48 4.76", "Al -1.05 5.48 4.76", "Al 1.05 1.82 4.78", "Al 5.26 1.83 4.78", "Rh -1.06 10.33 5.62", "Rh 1.05 6.69 5.63", "Rh 5.27 6.69 5.64", "Rh 3.16 10.34 5.64", "Rh -1.06 3.04 5.65", "Rh 3.17 3.04 5.65", "Al 3.16 7.90 6.45", "Al -1.05 7.91 6.46", "Al 3.16 0.61 6.48", "Al 7.37 0.61 6.49", "Al 5.27 4.26 6.50", "Al 1.05 4.25 6.50", "Rh 1.05 9.12 7.33", "Rh 5.27 9.12 7.34", "Rh 3.16 5.47 7.34", "Rh -1.05 5.47 7.34", "Rh 1.05 1.82 7.35", "Rh 5.27 1.82 7.35", "Al 5.27 6.69 8.18", "Al 1.05 6.69 8.19", "Al -1.06 10.34 8.20", "Al 3.16 10.34 8.21", "Al -1.05 3.04 8.23", "Al 3.16 3.04 8.23", "Rh 3.15 7.90 9.03", "Rh -1.05 7.91 9.04", "Rh 3.15 0.61 9.04", "Rh 1.05 4.25 9.05", "Rh 5.27 4.25 9.05", "Rh -1.05 0.61 9.07", "Al 1.05 9.12 9.91", "Al 5.27 9.12 9.91", "Al -1.05 5.46 9.92", "Al 3.16 5.46 9.93", "Al 5.27 1.83 9.93", "Al 1.05 1.84 9.97", "Rh 5.27 6.67 10.71", "Rh 1.05 6.66 10.73", "Rh 3.17 10.33 10.75", "Rh 3.15 3.06 10.76", "Rh -1.05 10.35 10.77", "Rh -1.04 3.05 10.80", "Al 3.15 0.59 11.62", "Al -1.05 7.90 11.64", "Al 3.17 7.89 11.65", "Al 5.24 4.25 11.65", "Al 1.06 4.26 11.67", "Al -1.03 0.61 11.74", "Rh 1.06 9.09 12.39", "Rh -3.15 9.09 12.39", "Rh 5.23 1.82 12.41", "Rh -1.04 5.47 12.49", "Rh 3.12 5.50 12.50", "Rh 1.08 1.94 12.54", "Al 5.27 6.65 13.28", "Al 1.05 6.67 13.31", "Al 3.19 10.46 13.38", "Al -1.03 10.47 13.38", "Al -1.17 2.76 13.53", "Al 3.28 1.93 13.96", "Rh 5.24 4.18 14.10", "Rh -1.02 8.04 14.22", "Rh 3.17 8.06 14.22", "Al 1.20 3.75 14.46", "Rh 1.09 10.20 14.87", "Rh -3.11 10.15 14.88", "Al -1.12 5.62 15.04", "Al 3.27 5.66 15.06", "Rh 5.34 1.29 15.35", "Rh 1.11 1.27 15.36", "Al 1.09 7.81 15.72", "Al -3.13 7.79 15.72", "Rh -0.99 3.30 15.96", "Rh 3.23 3.34 16.01", "Al 3.20 9.81 16.21", "Al -1.01 9.78 16.22", "Rh 1.10 5.34 16.50", "Rh -3.12 5.33 16.64", "Al -1.00 0.88 16.75", "Al 3.22 0.89 16.76", "Rh -1.01 7.34 17.11", "Rh 3.19 7.35 17.12", "Al 5.34 2.88 17.34", "Al 1.10 2.89 17.35", "Rh 1.10 9.40 17.72", "Rh -3.12 9.39 17.72", "Al -1.00 4.90 17.96", "Al 3.19 4.92 17.98", "Rh -1.00 11.41 18.25", "Rh 3.21 11.41 18.25", "Al 1.09 6.94 18.53", "Al -3.11 6.94 18.55", "Rh 3.21 2.48 18.84", "Rh -1.00 2.47 18.84", "Al -1.01 8.96 19.10", "Al 3.20 8.97 19.11", "Rh 1.10 4.50 19.42", "Rh -3.11 4.50 19.44", "Al -3.11 11.00 19.69", "Al 1.10 11.00 19.69", "Rh -1.00 6.53 19.98", "Rh 3.20 6.53 19.99", "Al 1.10 2.07 20.26", "Al -3.11 2.07 20.26", "Rh -3.11 8.56 20.55", "Rh 1.10 8.56 20.55", "Al -1.01 4.08 20.84", "Al 3.21 4.09 20.84", "Rh -1.00 10.58 21.12", "Rh 3.20 10.58 21.12", "Al 1.10 6.12 21.42", "Al -3.11 6.12 21.42", "Rh -1.00 1.65 21.71", "Rh 3.21 1.66 21.71", "Al -1.01 8.15 21.99", "Al 3.21 8.15 21.99", "Rh 1.10 3.68 22.28", "Rh -3.11 3.68 22.28", "Al 1.10 10.17 22.57", "Al -3.11 10.16 22.57", "Rh -1.00 5.70 22.84", "Rh 3.20 5.71 22.85", "Al -3.11 1.24 23.14", "Al 1.10 1.23 23.14", "Rh -3.11 7.74 23.39", "Rh 1.10 7.74 23.41", "Al -1.00 3.27 23.72", "Al 3.21 3.27 23.73", "Rh 3.20 9.76 23.99", "Rh -1.00 9.76 23.99", "Al -3.11 5.30 24.28", "Al 1.11 5.30 24.30", "Rh -3.12 11.77 24.58", "Rh 1.10 11.77 24.58", "Al -0.99 7.32 24.85", "Al 3.20 7.34 24.87", "Rh -3.11 2.85 25.11", "Rh 1.10 2.84 25.11", "Al 1.10 9.34 25.48", "Al -3.13 9.35 25.49", "Rh -0.99 4.89 25.71", "Rh 3.21 4.90 25.72", "Al -1.02 11.34 26.07", "Al -5.23 11.35 26.08", "Rh -3.10 6.91 26.19", "Rh 1.10 6.90 26.33", "Al 3.21 2.46 26.61", "Al -1.00 2.43 26.62", "Rh -1.03 8.90 26.83", "Rh -5.23 8.93 26.87", "Al -3.10 4.44 27.11", "Al 1.11 4.43 27.11", "Rh 1.09 10.96 27.47", "Rh -3.14 10.94 27.48", "Al -1.07 6.57 27.77", "Al 3.32 6.62 27.79", "Rh -3.11 2.09 27.95", "Rh 1.11 2.04 27.96"]}, "run_times": ["search for the boundary's low forms, on the learned potential NEP89 (in LAMMPS) and the learned potential PET-MAD, 4 runs: 1,039 to 1,308 s each on 16 vCPUs (AMD EPYC, Intel Xeon).", "r²SCAN relaxation of the bulk, in our DFT code (2 atoms): 17 s on 16 vCPUs (AMD EPYC).", "r²SCAN relaxation of one form of the boundary, with single points of it and of the perfect crystal, in our DFT code, 3 runs (180 to 192 atoms): 353 to 380 s each on 32 vCPUs (AMD EPYC, Intel Xeon).", "r²SCAN relaxation of one form of the boundary, with single points of it and of the perfect crystal, in our DFT code, 3 runs (92 to 102 atoms): 232 to 453 s each on 16 vCPUs (AMD EPYC, Intel Xeon).", "r²SCAN single points of the bicrystal and the perfect crystal, in our DFT code, 3 runs (180 to 192 atoms): 1,861 to 2,154 s each on 32 vCPUs (AMD EPYC, Intel Xeon).", "search for the weakest cut, on the learned potential PET-MAD (192 atoms): 189 s on 16 vCPUs (AMD EPYC).", "r²SCAN relaxation and single point of the cleaved cell, in our DFT code, 2 runs (192 atoms): 1,425 to 1,615 s each on 32 vCPUs (AMD EPYC).", "PBEsol relaxation of the bulk, in our DFT code (2 atoms): 13 s on 16 vCPUs (AMD EPYC).", "PBEsol single points of the bicrystal and the perfect crystal, in our DFT code (192 atoms): 1,230 s on 32 vCPUs (AMD EPYC).", "PBEsol single point of the cleaved cell, in our DFT code (192 atoms): 661 s on 32 vCPUs (AMD EPYC).", "RPBE relaxation of the bulk, in our DFT code (2 atoms): 14 s on 16 vCPUs (AMD EPYC).", "RPBE single points of the bicrystal and the perfect crystal, in our DFT code (192 atoms): 1,144 s on 32 vCPUs (AMD EPYC).", "RPBE single point of the cleaved cell, in our DFT code (192 atoms): 848 s on 32 vCPUs (AMD EPYC)."]}